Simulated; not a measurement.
{"series": "Competing phases: Ruddlesden–Popper Srₙ₊₁ZrₙO₃ₙ₊₁, stress-free", "what_changes": "n", "about": "These values are gathered from the members' own records, and the series may have further members that aren't given here. A pair of members is compared in the methods that have both. The methods disagree on it if two put it in opposite orders, each by more than any stated margin, and it's otherwise too close to tell if one is within that margin. Signs are counted likewise. A percentage is null where the mean size is within the margin. Agreement between methods doesn't show that they're right.", "quantities": [{"quantity": "its energy over the compounds into which it could split, in meV per formula unit", "methods_and_checks": ["DFT in VASP at 0 K, in small ordered cells, from structures that the learned potential PET-MAD proposed. Each functional has its own relaxations, but for HSE06, which is on the r²SCAN+rVV10 structures. For such cells it has no check against measurements."], "members": [{"member": "1", "r²SCAN+rVV10": 139.7, "PBEsol": 83.4, "LDA": 133.6, "HSE06": 64.6}, {"member": "2", "r²SCAN+rVV10": 129.3, "PBEsol": 70.6, "LDA": 122.7, "HSE06": 48.8}, {"member": "3", "note": "It has no value, as its own record explains."}, {"member": "4", "r²SCAN+rVV10": 128.5, "PBEsol": 69.8, "LDA": 122.3, "HSE06": 55.1}], "agreement": {"margin": 1.5, "all methods": {"on_each_member's_sign": {"agree": 3, "disagree": 0}, "on_each_pair's_order": {"agree": 2, "disagree": 0, "too_close_to_tell": 1}}, "PBEsol against r²SCAN+rVV10": {"on_each_member's_sign": {"agree": 3, "disagree": 0}, "on_each_pair's_order": {"agree": 2, "disagree": 0, "too_close_to_tell": 1}, "mean_difference": -57.9, "mean_absolute_difference_as_percent_of_the_mean_size": 43.7, "mean_absolute_difference_in_changes_between_members_as_percent_of_their_mean_size": 21.4}, "LDA against r²SCAN+rVV10": {"on_each_member's_sign": {"agree": 3, "disagree": 0}, "on_each_pair's_order": {"agree": 2, "disagree": 0, "too_close_to_tell": 1}, "mean_difference": -6.3, "mean_absolute_difference_as_percent_of_the_mean_size": 4.8, "mean_absolute_difference_in_changes_between_members_as_percent_of_their_mean_size": 4.5}, "HSE06 against r²SCAN+rVV10": {"on_each_member's_sign": {"agree": 3, "disagree": 0}, "on_each_pair's_order": {"agree": 2, "disagree": 0, "too_close_to_tell": 1}, "mean_difference": -76.3, "mean_absolute_difference_as_percent_of_the_mean_size": 57.6, "mean_absolute_difference_in_changes_between_members_as_percent_of_their_mean_size": 63.4}}}]}